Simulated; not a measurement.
{"material": "P-4m2 Si₃Ge(110) [diamond structure (100)] on P4/nmm ThOS(001)", "family": "junctions of semiconductors and insulators", "design": {"substrate": "ThOS", "film": "Si3Ge", "fit": 1}, "method": "One abrupt interface between two stoichiometric slabs in vacuum, at 0 K, with the film strained to the substrate. Indices are on the axes of each space group's standard setting. Each crystal was relaxed beforehand in r²SCAN+rVV10 in VASP. The learned potential PET-MAD ranked its faces and endings, and with D3 chose the arrangement, and but for magnetic metals and some other magnets set the film's thinning and inner displacements and each slab's far face, which DFT holds as they are. r²SCAN+rVV10 in our DFT code (PAW, 480 eV, dipole correction) relaxed up to 6 Å on each side of the interface, and the same atoms of each slab alone, for up to three pairs of endings. The values are those of the pair with the highest work of separation less the cost of its two cuts, which is the potential's less what the bare slabs gain in DFT. Band edges are those of the unstrained bulk crystals in HSE06, plus any spin–orbit shift from r²SCAN in VASP, lined up by the atoms' potentials in each slab's middle, and followed to the interface along any field there.", "check_against_measurements": {"summary": "The valence offsets were compared with published measurements on 103 pairs, whatever face was measured, and the conduction offsets on 40, many of them derived from measured gaps. They were 0.91 and 0.93 eV off (root mean square). Half of the valence offsets were within 0.38 eV, but 19 missed by over 1 eV, and the worst by 3.9 eV. Sorted afterwards, those with a face that is said to be made neutral by a partly filled plane, or with a warning of a field, did no better than predicting no change, and those with a gap of over 6 eV were about 1.2 eV off. The work and the dipole are unchecked. About a fifth of the library was added after this comparison: most of its magnets, ordered alloys and semimetals, every crystal of over 24 atoms, and those with Pr, Nd or a noble gas.", "properties": {"valence offset": {"bar": "missed, with a mean error in a change of 0.92 eV, against a bar of 0.35 and 1.76 for predicting no change", "least_change_taken_as_resolved": "0.95 eV"}, "conduction offset": {"bar": "missed, with a mean error in a change of 0.70 eV, against a bar of 0.35 and 1.42 for predicting no change", "least_change_taken_as_resolved": "0.95 eV"}}}, "warnings": ["Under this face, Si₃Ge's ordered cell has planes with unlike shares of Si and Ge, where a random alloy's are alike. So its bare levels and the values belong to this ordering and ending, and needn't be the alloy's.", "Si₃Ge is a small ordered cell, which stands for a crystal whose mixed atoms are usually disordered. Its gap and band edges may differ from a random one's by a few tenths of an eV.", "Nothing tests how far the two crystals would react in time, or whether this interface could be grown. Other faces, endings or oxygen contents can give very different values."], "caution": "Some of these results are doubtful; see the notes after them.", "substrate": {"formula": "ThOS", "space_group": "P4/nmm", "lattice_lengths_A": [3.967, 3.967, 6.753], "face": "(001)", "cells_in_the_ending": 1, "outer_planes_before_relaxing": "S, Th at 1.1 Å, O₂ at 2.4 Å", "on_the_relaxed_bare_face": "each element's outermost atom lies at a depth of 0.0 Å for S, 1.2 Å for Th and 2.5 Å for O", "hse06_gap_eV": 1.85, "r2scan_rvv10_gap_without_spin_orbit_coupling_eV": 1.46, "spin_orbit_coupling_included": true, "bare_ionisation_energy_eV": 6.81, "bare_electron_affinity_eV": 4.97}, "film": {"formula": "Si3Ge", "space_group": "P-4m2", "lattice_lengths_A": [3.868, 3.868, 5.496], "face": "(110)", "cells_in_the_ending": 1, "outer_planes_before_relaxing": "Si, SiGe at 1.4 Å, Si₂ at 2.7 Å (the cut goes through a plane of Si₂, and leaves it partly filled, with Si)", "on_the_relaxed_bare_face": "each element's outermost atom lies at a depth of 0.0 Å for Si and 1.4 Å for Ge", "note": "The lattice lengths are the unstrained crystal's, and the bare levels the strained film's.", "hse06_gap_eV": 0.82, "r2scan_rvv10_gap_without_spin_orbit_coupling_eV": 0.47, "spin_orbit_coupling_included": true, "bare_ionisation_energy_eV": 5.04, "bare_electron_affinity_eV": 4.22}, "fit": "1 cell of Si₃Ge(110) on 2 of ThOS(001), with [001] along [110], in 31.5 Å² and 88 atoms; the film is strained by +2.5% and +2.1% in the plane and −2.1% along its normal", "values": {"valence_offset_eV": 1.78, "conduction_offset_eV": 0.76, "work_of_separation_J_per_m2": 1.23, "shortest_distance_across_A": 2.33, "interface_dipole_eV": 0.01, "alignment": "staggered (type II), with the lower conduction edge in ThOS and the higher valence edge in Si₃Ge"}, "standard_errors": {"valence_offset_eV": 0.2, "conduction_offset_eV": 0.2, "interface_dipole_eV": 0.2}, "definitions": {"valence_offset_eV": "The film's valence edge less the substrate's.", "conduction_offset_eV": "The film's conduction edge less the substrate's.", "work_of_separation_J_per_m2": "The energy to part the interface into two relaxed slabs, with the film still strained.", "shortest_distance_across_A": "The shortest distance between an atom of the substrate and one of the film.", "interface_dipole_eV": "How far joining raises the film's levels against the substrate's, from where a common vacuum level puts them.", "standard_errors": "Rough allowances for tied endings, a field in a slab, charge in r²SCAN's bands or a semimetal's gap on the k-mesh. They aren't statistical, and leave out the method's own error."}, "search": ["the learned potential PET-MAD, with D3's dispersion, relaxed 32 placings, and has a work of separation of 1.22 J/m² for this one", "ThOS ends, before relaxing and in one cell of its face, in S, Th at 1.1 Å, O₂ at 2.4 Å", "Si₃Ge ends, before relaxing and in one cell of its face, in Si, SiGe at 1.4 Å, Si₂ at 2.7 Å (the cut goes through a plane of Si₂, and leaves it partly filled, with Si)", "Si₃Ge's indices are on its ordered cell's axes, and its (110) is the (100) face of its parent diamond structure", "the far face of Si₃Ge, away from the interface, is capped with hydrogen, which the count of atoms includes"], "other_endings": [], "bonding": "shortest distance across 2.33 Å (Si–S, the film's atom first); contacts within 1.17 times their covalent radii and 0.7 Å of both atoms' shortest: Si–S 6.4 per nm² at 2.33–2.34 Å, Ge–Th 3.2 per nm² at 3.28 Å, Si–Th 3.2 per nm² at 3.30 Å", "structure": {"cell_A": [[3.967, 3.967, 0.0], [-3.967, 3.967, 0.0], [0.0, 0.0, 64.8]], "symbols": "S Th O O Th S S Th O O Th S S Th O O Th S S Th O O Th S S Th O O Th S S Th O O Th S S Th O O Th S S Th O O Th S Si Ge Si Si Si Ge Si Si Si Ge Si Si Si Ge Si Si Si Ge Si Si Si Ge Si Si Si Ge Si Si Si Ge Si Si Si Ge Si Si H H H H", "substrate_atoms": 48, "positions_from_the_learned_potential_A": [[-1.99, 3.97, 6.9], [-0.0, 1.98, 8.02], [-3.96, 3.97, 9.35], [-1.98, 5.95, 9.36], [-1.98, 3.97, 10.7], [0.0, 1.98, 11.78], [-1.98, 3.97, 13.66], [0.0, 1.98, 14.75], [0.0, 0.0, 16.1], [1.98, 1.98, 16.1], [-1.98, 3.97, 17.45], [0.0, 1.98, 18.54], [-1.98, 3.97, 20.41], [0.0, 1.98, 21.5], [0.0, 0.0, 22.85], [1.98, 1.98, 22.85], [-1.98, 3.97, 24.2], [0.0, 1.98, 25.29], [-1.98, 3.97, 27.17], [0.0, 1.99, 28.2], [-3.96, 3.97, 29.64], [-1.98, 5.95, 29.59], [-1.98, 3.97, 30.88], [0.01, 2.19, 32.07], [1.98, 3.97, 6.9], [-0.0, 5.95, 8.02], [0.0, 3.97, 9.35], [-1.98, 1.98, 9.36], [1.98, 3.97, 10.7], [-0.0, 5.95, 11.78], [1.98, 3.97, 13.66], [-0.0, 5.95, 14.75], [0.0, 3.97, 16.1], [1.98, 5.95, 16.1], [1.98, 3.97, 17.45], [-0.0, 5.95, 18.54], [1.98, 3.97, 20.41], [-0.0, 5.95, 21.5], [0.0, 3.97, 22.85], [1.98, 5.95, 22.85], [1.98, 3.97, 24.2], [-0.0, 5.95, 25.29], [1.98, 3.97, 27.17], [-0.0, 5.95, 28.21], [0.0, 3.97, 29.54], [-1.98, 1.98, 29.59], [1.98, 3.97, 30.87], [0.01, 5.75, 32.06], [-1.99, 2.03, 57.01], [2.01, 4.06, 55.67], [-1.96, 3.89, 55.62], [-3.94, 3.99, 54.33], [0.02, 3.92, 54.33], [0.02, 5.94, 53.0], [0.03, 1.97, 52.98], [-1.94, 1.99, 51.65], [-1.98, 5.91, 51.64], [2.01, 3.95, 50.3], [-1.96, 3.95, 50.32], [-3.91, 3.96, 48.97], [-0.0, 3.94, 48.97], [0.03, 5.93, 47.62], [0.02, 1.97, 47.64], [-1.93, 1.98, 46.29], [-1.99, 5.92, 46.29], [2.01, 3.95, 44.94], [-1.96, 3.95, 44.96], [-3.91, 3.96, 43.61], [-0.0, 3.94, 43.61], [0.03, 5.93, 42.26], [0.02, 1.97, 42.28], [-1.93, 1.98, 40.93], [-1.99, 5.92, 40.93], [2.01, 3.95, 39.58], [-1.96, 3.95, 39.6], [-3.91, 3.97, 38.24], [-0.0, 3.94, 38.26], [0.03, 5.92, 36.9], [0.03, 1.99, 36.92], [-1.93, 1.99, 35.55], [-1.99, 5.93, 35.55], [2.29, 3.96, 34.17], [-2.19, 3.96, 34.23], [0.0, 3.97, 33.54], [0.75, 6.0, 57.86], [-0.8, 2.03, 57.9], [2.04, 2.89, 56.65], [-1.93, 5.06, 56.54]], "relaxed_positions_A": [[-1.99, 3.97, 6.9], [-0.0, 1.98, 8.02], [-3.96, 3.97, 9.35], [-1.98, 5.95, 9.36], [-1.98, 3.97, 10.7], [0.0, 1.98, 11.78], [-1.98, 3.97, 13.66], [0.0, 1.98, 14.75], [0.0, 0.0, 16.1], [1.98, 1.98, 16.1], [-1.98, 3.97, 17.45], [0.0, 1.98, 18.54], [-1.98, 3.97, 20.41], [0.0, 1.98, 21.5], [0.0, 0.0, 22.85], [1.98, 1.98, 22.85], [-1.98, 3.97, 24.2], [0.0, 1.98, 25.29], [-1.98, 3.97, 27.17], [0.0, 1.99, 28.21], [-3.97, 3.97, 29.65], [-1.98, 5.95, 29.6], [-1.98, 3.97, 30.91], [0.0, 2.16, 32.12], [1.98, 3.97, 6.9], [-0.0, 5.95, 8.02], [0.0, 3.97, 9.35], [-1.98, 1.98, 9.36], [1.98, 3.97, 10.7], [0.0, 5.95, 11.78], [1.98, 3.97, 13.66], [0.0, 5.95, 14.75], [0.0, 3.97, 16.1], [1.98, 5.95, 16.1], [1.98, 3.97, 17.45], [0.0, 5.95, 18.54], [1.98, 3.97, 20.41], [0.0, 5.95, 21.5], [0.0, 3.97, 22.85], [1.98, 5.95, 22.85], [1.98, 3.97, 24.2], [0.0, 5.95, 25.29], [1.98, 3.97, 27.17], [-0.0, 5.94, 28.21], [-0.0, 3.97, 29.55], [-1.98, 1.98, 29.6], [1.98, 3.97, 30.9], [0.0, 5.77, 32.11], [-1.99, 2.04, 57.02], [2.01, 4.08, 55.68], [-1.96, 3.9, 55.63], [-3.94, 4.0, 54.34], [0.02, 3.93, 54.34], [0.02, 5.95, 53.01], [0.03, 1.98, 52.99], [-1.94, 2.0, 51.66], [-1.98, 5.92, 51.65], [2.01, 3.96, 50.31], [-1.96, 3.96, 50.33], [-3.91, 3.97, 48.98], [-0.0, 3.95, 48.98], [0.03, 5.95, 47.63], [0.02, 1.98, 47.65], [-1.93, 1.99, 46.3], [-1.99, 5.93, 46.3], [2.01, 3.96, 44.95], [-1.96, 3.96, 44.97], [-3.91, 3.97, 43.62], [-0.0, 3.95, 43.62], [0.03, 5.95, 42.27], [0.02, 1.98, 42.29], [-1.93, 1.99, 40.94], [-1.99, 5.93, 40.94], [2.01, 3.96, 39.59], [-1.96, 3.96, 39.61], [-3.92, 3.98, 38.24], [0.0, 3.95, 38.26], [0.02, 5.93, 36.91], [0.02, 2.0, 36.92], [-1.94, 1.99, 35.54], [-1.99, 5.93, 35.54], [2.32, 3.96, 34.16], [-2.21, 3.96, 34.21], [0.02, 3.97, 33.6], [0.75, 6.01, 57.87], [-0.8, 2.04, 57.92], [2.04, 2.9, 56.66], [-1.93, 5.07, 56.55]], "largest_force_eV_per_A": 0.022}, "notes_on_the_results": {"warnings": ["Si₃Ge's bare levels, and so the dipole, are those of its partly filled plane, and may be far from a real surface's. So may the line-up, where the crystals hardly bond.", "In r²SCAN's narrower gaps the two crystals' bands overlap, so charge that passes between them may make the offsets too small."]}, "run_times": ["structure search with the learned potential PET-MAD and D3 (88 atoms): 157 s on 16 vCPUs (AMD EPYC).", "r²SCAN+rVV10 potentials and edges of a bulk crystal in our DFT code, 2 runs (4 to 6 atoms): 4 to 9 s each on 16 vCPUs (AMD EPYC, Intel Xeon).", "HSE06 band edges of a bulk crystal in our DFT code, 2 runs (4 to 6 atoms): 6 to 7 s each on 16 vCPUs (AMD EPYC).", "r²SCAN+rVV10 relaxation of a slab in our DFT code, 3 runs (40 to 88 atoms): 97 to 266 s each on 16 vCPUs (Intel Xeon).", "r²SCAN+rVV10 single point of a slab in our DFT code, 3 runs (40 to 88 atoms): 17 to 104 s each on 16 vCPUs (AMD EPYC, Intel Xeon)."]}